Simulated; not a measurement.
{"formula": "Sr3Ca2Si2N6", "space_group": "C2/c", "property": "Bader charges", "method": {"name": "r²SCAN, with Bader's analysis of the density", "program": "our DFT code", "known_error": "In our tests on over 100 crystals, our DFT code's and VASP's mean charges of an element differed by 0.01 e in the median, and by about 0.3 e at most, in perchlorates, where our DFT code's match a calculation with all the electrons."}, "notes": ["Sites are numbered by element in the order of the structure's list, and are given only where an element's atoms differ by 0.05 e or more.", "A Bader charge is not an oxidation state: in a salt it's usually smaller, and in an alloy it also counts how the atoms share the space.", "Our own script averages the atoms' charges, and gives any maximum of the density on a bond between two like atoms of a non-metal or metalloid to those atoms.", "The remaining notes are on the crystal's structure and ground state.", "The gap in r²SCAN is typically 20 to 30% too narrow, by our tests."], "structure": {"cell": {"a": 9.923, "b": 6.396, "c": 13.016, "beta": 101.28}, "sites": [["Sr", "4e", 0, 0.1101, 0.25], ["Sr", "8f", 0.0607, 0.2371, 0.9959], ["Ca", "8f", 0.1535, 0.4229, 0.7166], ["Si", "8f", 0.2219, 0.3626, 0.4228], ["N", "8f", 0.0602, 0.4558, 0.371], ["N", "8f", 0.1579, 0.0662, 0.6516], ["N", "8f", 0.2196, 0.0802, 0.4404]], "relaxed_in": "r²SCAN", "starting_structure": "a guess, made by putting other elements into another crystal's structure, and relaxing or resizing it with learned potentials"}, "values": {"mean_charges_e": {"Sr": 1.48, "Ca": 1.45, "Si": 3.08, "N": -2.25}, "charges_of_unlike_sites_e": {"N1": -2.21, "N2": -2.22, "N3": -2.32}, "mean_basin_volumes_Å3": {"Sr": 17.9, "Ca": 13.2, "Si": 3.5, "N": 19.2}}, "ground_state": {"method": "r²SCAN", "program": "our DFT code", "energy_above_hull_meV_per_atom": 0, "magnetic_order": "none"}, "run_times": {"this_property": ["Our DFT code, r²SCAN single point with Bader charges (26 atoms, 96 k-points): 22 s on 16 vCPUs (AMD EPYC)."]}}